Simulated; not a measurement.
{"reaction": "Rh(EtCp)(CO)2 + Cl → Rh(cyclo[C(CH2CH2)CHCHCHCH])(CO)2 + HCl", "what": "Abstraction in the gas: Cl takes H from C.", "abbreviations": {"EtCp": "ethylcyclopentadienyl, C7H9"}, "about": "One reaction of two uncharged molecules in the gas. The first is a precursor for atomic layer or chemical vapour deposition, a fragment of one or the product of its earlier exchanges, and the other a co-reactant, etchant, by-product or radical that it may meet. Such reactions run where doses overlap, and are only analogues of those on a surface. The reaction was listed by rule, so the same pair may react faster in another way, and its molecules may never have been made. Each is taken as a monomer, though some, such as BH3 and many of Al's, dimerise. Formulas show which atoms are joined, and no multiple bonds.", "method": {"program": "PySCF 2.15.1, in Gaussian basis sets with density fitting. Elements beyond Kr have scalar-relativistic core potentials, and lighter ones no relativity.", "search": "The learned potential OrbMol-v2 searched each molecule's shapes, conformers and spins. It sought the path from random guesses with the bonds half made, and by drawing the free molecules together, and followed each saddle down on both sides. Isomers of one complex are taken to interconvert freely.", "structures": "The lowest few forms of each molecule and the lowest path's saddles were relaxed in ωB97X-D3(BJ), in def2-TZVP with def2-SVP on C and H. So were that path's intermediates, and the reactants' complex and the deepest one where the potential binds them by over 34 kJ/mol, in one whole spin. That functional also gave the harmonic vibrations (by finite differences), the dipoles, the Mayer bond orders and the Hirshfeld charges, whose free atoms are spherical, spin-restricted Hartree–Fock ones.", "energies": "Single points on those structures in def2-TZVPD, with no counterpoise correction. ωB97M-V is the main method, and each molecule has the spin that is lowest in it. Open shells are unrestricted, and so is a singlet saddle, pair's complex or molecule with a partly filled d shell, where ωB97X-D3(BJ) finds that lower. Those states were tested for stability only in that functional, from which the others start. The d⁰ molecules of Cr, Ru and Os were tested too, unless a doubt says otherwise, but are taken as open shells only where all four functionals prefer that by 8 kJ/mol or more, since exact exchange favours it. Other singlet molecules are restricted and untested. r²SCAN has no exact exchange, and usually puts barriers too low. Spin–orbit coupling is left out, but for the levels of free O, OH and halogen atoms, which are from separate first-order PBE0 runs in our DFT code.", "thermal_terms": "Ideal gases at 1 bar, of rigid rotors with unscaled harmonic vibrations, each in one conformer. The entropy of modes under about 100 cm⁻¹ is damped by Grimme's formula. All the methods share these terms.", "rates": "Transition-state theory from the free reactants over each saddle, with Eckart's tunnelling. That is in series with their meeting, as hard spheres 5 Å across, and with the products' parting, by detailed balance with such a meeting (or for a single product, with its falling apart at kT/h). They're forward rates, in the limit of high pressure, with any complex in a steady state. An error of 10 kJ/mol changes one eightfold at 300 °C. The shared entropies' error can be tenfold too, and isn't in the spread."}, "known_errors": ["Against measurements on small molecules, ωB97M-V missed three of our five marks. Its reaction enthalpies are off by 7 kJ/mol on average (8%) in 27 cases with no transition metal, which passed, and by 20 (24%) in 14 with one, which missed. Its 16 rates of abstraction are off threefold on average, which passed. Its 12 other rates are off twentyfold, and their changes between like cases by 106%, which missed. The worst are its only two of transition metals: Ti(NMe2)4 with NH3 is ten million times too slow, for no known reason, and Fe(CO)4 with H2, which changes spin, 20,000 times too fast. Its 20 activation energies are off by 7 kJ/mol (42%), which missed. In that order CCSD(T), which lacks that Ti case, is off by 6%, 16%, elevenfold, eightfold and 21%. Four more cases have no calculated rate. Nearly all the rates are of silanes and germanes, and none is of Mo, W, Ru, Rh or Ir, nor of an exchange between centres, a silylation, an addition to an oxo or a transfer of O.", "In 47 random cases with a rate, most of them small, a separate search from other random starts gave one over ten times higher in 1 (2%), by 300,000 times, and over ten times lower in 2.", "DFT refines only the potential's lowest saddle for a stage, unless that fails. "], "molecules": {"Rh(EtCp)(CO)2": {"spin": "singlet", "reacting_bonds": ["C–H 1.10 Å, order 0.97"], "charges_e": ["Rh +0.21", "C -0.12"], "dipole_D": 2.66, "symmetry_number": 1}, "Cl": {"spin": "doublet", "dipole_D": 0.0, "symmetry_number": 1}, "Rh(cyclo[C(CH2CH2)CHCHCHCH])(CO)2": {"spin": "doublet", "charges_e": ["Rh +0.21"], "dipole_D": 2.63, "symmetry_number": 1}, "HCl": {"spin": "singlet", "reacting_bonds": ["Cl–H 1.28 Å, order 0.99"], "charges_e": ["Cl -0.13"], "dipole_D": 1.26, "symmetry_number": 1}}, "reaction_enthalpy_at_298_K_kJ_mol": {"ωB97M-V": -8.0, "PW6B95-D3(BJ)": -8.1, "PBE0-D3(BJ)": -13.9, "r²SCAN-D4": -25.6, "range": "17.6 kJ/mol, 127% of their mean size", "signs": "agree"}, "of_which_zero_point_kJ_mol": -22.1, "reaction_entropy_at_298_K_J_mol_K": 31.4, "ωB97M-V_reaction_free_energy_at_1_bar_kJ_mol": {"100 °C": -19.9, "200 °C": -23.5, "300 °C": -27.2, "400 °C": -31.0}, "paths": [{"whole_spin": "doublet", "tries": 224, "path": "The lowest found. A lower one may exist.", "stages": [{"saddle_between": "the reactants' complex and the products' complex, by descents on the potential, whose saddle is like this one", "imaginary_mode_cm-1": "916i", "enthalpy_over_the_free_reactants_at_298_K_kJ_mol": {"ωB97M-V": -15.0, "PW6B95-D3(BJ)": -24.5, "PBE0-D3(BJ)": -35.0, "r²SCAN-D4": -45.8, "range": "30.8 kJ/mol, 102% of their mean size", "signs": "agree"}, "of_which_zero_point_kJ_mol": -19.6, "entropy_at_298_K_J_mol_K": -122.3, "parting": ["C–H 1.41 Å, order 0.41"], "forming": ["Cl–H 1.46 Å, order 0.63"], "charge_on_the_first_reactants_atoms_e": 0.19, "spin_on_them": 0.66, "structure_Å": "Rh 0.00 0.00 0.00; C -2.33 -1.33 -2.36; H -1.25 -1.18 -2.51; H -2.88 -1.71 -3.22; H -2.27 -2.52 -1.61; C -3.02 -0.30 -1.51; H -3.22 0.58 -2.15; H -4.02 -0.67 -1.21; C -2.26 0.17 -0.29; C -1.94 -0.60 0.88; H -2.22 -1.64 1.04; C -1.33 0.26 1.85; H -1.02 -0.03 2.86; C -1.15 1.52 1.25; H -0.69 2.40 1.71; C -1.70 1.46 -0.09; H -1.75 2.29 -0.79; C 1.42 0.87 -0.85; O 2.27 1.42 -1.37; C 0.90 -1.64 -0.10; O 1.44 -2.64 -0.15; Cl -2.30 -3.76 -0.84"}], "lowest_complexes_found": [{"what": "the reactants' complex", "enthalpy_over_the_free_reactants_at_298_K_kJ_mol": {"ωB97M-V": -156.5, "PW6B95-D3(BJ)": -152.9, "PBE0-D3(BJ)": -148.6, "r²SCAN-D4": -153.5, "range": "7.9 kJ/mol, 5% of their mean size", "signs": "agree"}, "entropy_at_298_K_J_mol_K": -121.1, "parting": ["C–H 1.10 Å, order 0.97"], "forming": ["Cl–H 2.93 Å, order 0.00"], "other_bonds_between_the_two": ["Rh–Cl 2.60 Å, order 0.70"], "charge_on_the_first_reactants_atoms_e": 0.43, "spin_on_them": 0.76}]}], "rates": {"°C": [100, 200, 300, 400], "log10_rate_constant_cm3_per_molecule_and_s": {"ωB97M-V": [-10.8, -11.1, -11.2, -11.3], "PW6B95-D3(BJ)": [-9.7, -10.1, -10.4, -10.6], "PBE0-D3(BJ)": [-9.4, -9.5, -9.7, -9.9], "r²SCAN-D4": [-9.4, -9.4, -9.4, -9.4], "range": [1.4, 1.7, 1.8, 1.9]}, "ωB97M-V_log10_chance_per_collision": [-1.4, -1.7, -1.9, -2.0], "ωB97M-V_limited_at_300_°C_by": "a saddle", "ωB97M-V_tunnelling_factor_at_the_highest_saddle": [1.0, 1.0, 1.0, 1.0]}, "doubts": ["Some of these results are doubtful; see the notes after them."], "notes_on_the_results": {"doubts": ["At 100 °C and 1 bar a complex's free energy in ωB97M-V is 91 kJ/mol under both the free reactants' and the products'. So once collisions have cooled it the pair can be held there, and the products may come far more slowly than this rate, which counts only free reactants."]}, "run_times": ["search over shapes, conformers and spins, with the learned potential OrbMol-v2, 3 runs (2 to 21 atoms): 10 to 160 s each on 4 vCPUs (AMD EPYC).", "ωB97X-D3(BJ) relaxations and vibrations, and single points in four functionals, in PySCF (21 atoms): 4,668 s on 8 vCPUs (AMD EPYC).", "ωB97X-D3(BJ) relaxations and vibrations, and single points in four functionals, in PySCF, 2 runs (1 to 2 atoms): 4 to 8 s each on 4 vCPUs (AMD EPYC).", "ωB97X-D3(BJ) relaxations and vibrations, and single points in four functionals, in PySCF (20 atoms): 4,355 s on 16 vCPUs (AMD EPYC).", "search for a reaction's path, with the learned potential OrbMol-v2, 2 runs (22 atoms): 873 to 950 s each on 16 vCPUs (AMD EPYC, Intel Xeon).", "ωB97X-D3(BJ) saddle search and vibrations, and single points in four functionals, in PySCF (22 atoms): 2,991 s on 16 vCPUs (AMD EPYC).", "ωB97X-D3(BJ) relaxation of a complex, its vibrations, and single points in four functionals, in PySCF (22 atoms): 3,068 s on 16 vCPUs (AMD EPYC)."]}